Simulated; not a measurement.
{"formula": "TiVW", "space_group": "Imma", "property": "plasma frequency and Fermi velocity", "method": {"name": "r²SCAN", "program": "The DFT code and BoltzTraP2 26.3.1", "known_error": "In our tests on 28 metals, its plasma frequencies missed the measured ones by 13% in the median and were mostly too high, most of all in the magnets Fe and FeSn, at 1.7 and 2.6 times the measured."}, "notes": ["BoltzTraP2 interpolated the bands from 2471 irreducible k-points. The sums over the Fermi surface are at 300 K, without spin–orbit coupling. The plasma frequency is Drude's, unscreened. All electrons are taken to have one mean free path λ, which isn't calculated. Correlations that make electrons heavier are left out."], "structure": {"cell": {"a": 5.199, "b": 5.075, "c": 7.218}, "sites": [["Ti", "4e", 0, 0.25, 0.6247], ["V", "4a", 0, 0, 0], ["W", "4c", 0.25, 0.25, 0.25]], "relaxed_in": "r²SCAN", "starting_structure": "a guess, made by putting other elements into a structure that a learned potential had relaxed, and scaling its cell"}, "values": {"plasma_frequency_eV": 4.04, "rms_fermi_velocity_1e5_m_per_s": 2.51, "resistivity_times_mean_free_path_1e-16_ohm_m2": 8.94, "lowest_plasma_frequency_eV": 3.66, "highest_plasma_frequency_eV": 4.64, "resistivity_times_mean_free_path_along_best_axis_1e-16_ohm_m2": 7.42, "resistivity_times_mean_free_path_along_worst_axis_1e-16_ohm_m2": 10.1}, "ground_state": {"method": "r²SCAN", "program": "dft", "energy_above_hull_meV_per_atom": 78, "magnetic_order": "none"}, "notes_on_the_results": {"notes": ["The plasma frequency is 4.64 eV along a, 3.74 along c and 3.66 along b, with a root mean square of 4.04. On their own k-mesh, these sums have 1.57 states per eV and atom at the Fermi level.", "The resistivity times λ is 7.42 × 10⁻¹⁶ Ω m² along a, 9.81 along c and 10.1 along b, with a harmonic mean of 8.94."]}, "run_times": {"this_property": ["r²SCAN single point with band energies, 4 runs (6 atoms, 8×8×8 k-mesh): from 13 s (bands at 125 k-points) to 29 s (bands at 320 k-points) on 4 vCPUs (Intel Xeon), summing to 95 s.", "r²SCAN single point with band energies, 4 runs (6 atoms, 8×8×8 k-mesh): from 9 s (bands at 865 k-points) to 21 s (bands at 1,236 k-points) on 16 vCPUs, summing to 60 s.", "BoltzTraP2, band interpolation and Boltzmann transport, 4 runs (6 atoms, 7 bands): from 7 s (125 irreducible k-points) to 36 s (2,471 irreducible k-points) on 4 vCPUs (AMD EPYC), summing to 59 s.", "Together these used 26 vCPU-minutes."]}}